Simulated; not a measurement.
{"formula": "Ra2MgTeO6", "space_group": "Fm-3m", "property": "band gap", "method": {"name": "HSE06, without phonons or spin–orbit coupling, but for the values that name the coupling", "program": "dft", "known_error": "In our tests on 150 semiconductors to which it gave 1 to 4 eV, HSE06 missed the measured gap by 0.3 eV on average, and was up to about 1 eV too narrow in ionic ones."}, "notes": ["The change that spin–orbit coupling makes to the gap is from HSE06 made self-consistent with it.", "The remaining notes are on the crystal's structure and ground state.", "Nearly all the compounds of Ra from which the hull is built are copies of like elements' compounds, so a missing competing phase is likelier than usual."], "values": {"band_gap_eV": 3.57, "gap_type": "direct", "valence_top_at": "Γ", "conduction_bottom_at": "Γ", "least_direct_gap_eV": 3.57, "band_gap_with_spin_orbit_eV": 3.56, "least_direct_gap_with_spin_orbit_eV": 3.56}, "structure": {"cell": {"a": 8.277}, "sites": [["Ra", "8c", 0.25, 0.25, 0.25], ["Mg", "4a", 0, 0, 0], ["Te", "4b", 0.5, 0.5, 0.5], ["O", "24e", 0.264, 0, 0]], "relaxed_in": "r²SCAN", "starting_structure": "a guess, made by putting other elements into another crystal's structure, with its cell estimated from like compounds, by learned potentials and a fit to DFT's volumes"}, "ground_state": {"method": "r²SCAN", "program": "dft", "energy_above_hull_meV_per_atom": 0, "band_gap_eV": 2.56, "band_gap_with_spin_orbit_eV": 2.56, "magnetic_order": "none"}, "run_times": {"this_property": ["HSE06 single point, 2 runs (10 atoms): 7 s (4×4×4 k-mesh) and 8 s (3×3×3 k-mesh) on 16 vCPUs.", "HSE06+SOC single point (10 atoms, 3×3×3 k-mesh): 2.6 min on 16 vCPUs (Intel Xeon).", "Together these used 46 vCPU-minutes."]}}